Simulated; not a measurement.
{"formula": "KAgPuS3", "space_group": "Cmcm", "property": "Bader charges", "method": {"name": "r²SCAN+rVV10, with Bader's analysis of the density", "program": "our DFT code", "known_error": "In our tests on over 100 crystals, our DFT code's and VASP's mean charges of an element differed by 0.01 e in the median, and by about 0.3 e at most, in perchlorates, where our DFT code's match a calculation with all the electrons."}, "notes": ["A Bader charge is not an oxidation state: in a salt it's usually smaller, and in an alloy it also counts how the atoms share the space.", "Our own script averages the atoms' charges, and gives any maximum of the density on a bond between two like atoms of a non-metal or metalloid to those atoms.", "The values leave out spin–orbit coupling.", "The remaining notes are on the crystal's structure and ground state.", "A partly filled 5f shell has several states in r²SCAN, and a calculation can end in one that is up to 0.1 eV per atom above the lowest, with another gap and another ranking of the magnetic orders.", "r²SCAN puts the filled 5f levels of plutonium too high and the empty ones too low, so the real gap may be much wider than r²SCAN's.", "r²SCAN+rVV10 can choose the wrong magnetic order, or give one to a crystal that really has none."], "caution": "The crystal's structure or ground state is in some doubt; see the notes after the results.", "structure": {"cell": {"a": 4.093, "b": 13.676, "c": 10.436}, "sites": [["K", "4c", 0, 0.2601, 0.25], ["Ag", "4c", 0, 0.5482, 0.25], ["Pu", "4a", 0, 0, 0], ["S", "4c", 0, 0.9373, 0.25], ["S", "8f", 0, 0.3723, 0.539]], "relaxed_in": "r²SCAN+rVV10", "starting_structure": "a guess, made by putting other elements into another crystal's structure, and relaxing or resizing it with learned potentials"}, "values": {"mean_charges_e": {"K": 0.83, "Ag": 0.28, "Pu": 1.92, "S": -1.01}, "mean_basin_volumes_Å3": {"K": 21.0, "Ag": 19.4, "Pu": 18.7, "S": 29.0}}, "ground_state": {"method": "r²SCAN+rVV10", "program": "our DFT code", "energy_above_hull_meV_per_atom": 0, "magnetic_order": "antiferromagnetic", "kind_of_order_is_decided_in_this_method": false}, "notes_on_the_results": {"notes": ["The remaining notes are on the crystal's structure and ground state.", "The ground state's moments on plutonium are the spins alone, without the orbital moments that spin–orbit coupling brings. The real moments on plutonium, and their order, may be quite different, or they may vanish.", "The magnetic order is undecided, since the lowest states are too close to rank with confidence."]}, "run_times": {"this_property": ["Our DFT code, r²SCAN+rVV10 single point with Bader charges (24 atoms, 72 k-points, spin-polarised): 82 s on 16 vCPUs (Intel Xeon)."]}}